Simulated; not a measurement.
{"formula": "Sc3Ru2", "space_group": "I4/mmm", "property": "plasma frequency and Fermi velocity", "method": {"name": "r²SCAN", "program": "The DFT code and BoltzTraP2 26.3.1", "known_error": "In our tests on 28 metals, its plasma frequencies missed the measured ones by 13% in the median and were mostly too high, most of all in the magnets Fe and FeSn, at 1.7 and 2.6 times the measured."}, "notes": ["BoltzTraP2 interpolated the bands from 218 irreducible k-points. The sums over the Fermi surface are at 300 K, without spin–orbit coupling. The plasma frequency is Drude's, unscreened. All electrons are taken to have one mean free path λ, which isn't calculated. Correlations that make electrons heavier are left out."], "values": {"plasma_frequency_eV": 4.44, "rms_fermi_velocity_1e5_m_per_s": 5.32, "resistivity_times_mean_free_path_1e-16_ohm_m2": 14.1, "lowest_plasma_frequency_eV": 4.13, "highest_plasma_frequency_eV": 4.99, "resistivity_times_mean_free_path_along_best_axis_1e-16_ohm_m2": 11.9, "resistivity_times_mean_free_path_along_worst_axis_1e-16_ohm_m2": 15.5}, "structure": {"cell": {"a": 3.239, "c": 17.466}, "sites": [["Sc", "2a", 0, 0, 0], ["Sc", "4e", 0, 0, 0.1757], ["Ru", "4e", 0, 0, 0.405]], "relaxed_in": "r²SCAN", "starting_structure": "a guess, made by putting other elements into another crystal's structure, and relaxing or resizing it with learned potentials"}, "ground_state": {"method": "r²SCAN", "program": "dft", "energy_above_hull_meV_per_atom": 0, "magnetic_order": "none"}, "notes_on_the_results": {"notes": ["The plasma frequency is 4.13 eV in the ab plane and 4.99 along c, with a root mean square of 4.44. On their own k-mesh, these sums have 0.49 states per eV and atom at the Fermi level.", "The resistivity times λ is 15.5 × 10⁻¹⁶ Ω m² in the ab plane and 11.9 along c, with a harmonic mean of 14.1."]}, "run_times": {"this_property": ["r²SCAN single point with band energies, 3 runs (5 atoms, 576 k-points): from 11 s (bands at 87 k-points) to 18 s (bands at 320 k-points) on 4 vCPUs (AMD EPYC), summing to 43 s.", "BoltzTraP2, band interpolation and Boltzmann transport, 2 runs (5 atoms, 5 bands): 6 s (87 irreducible k-points) and 6 s (218 irreducible k-points) on 4 vCPUs (Intel Xeon).", "Together these used 3.7 vCPU-minutes."]}}